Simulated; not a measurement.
{"formula": "AgSiP", "space_group": "R3m", "property": "phonon spectrum", "method": {"name": "harmonic phonons by finite displacements in r²SCAN", "program": "The DFT code for the forces and phonopy 4.13 for the interpolation, with our own scripts for the force constants and sums", "known_error": "In our tests of r²SCAN on insulators without moments, the highest optical frequency at Γ, without any longitudinal shift, was typically 1.3% from the measured one (91 crystals) and the entropy at 298 K 1.2% (62), with nine in ten within about 6 and 4%, but one soft polar mode was 30% too low."}, "notes": ["The force constants are from frozen waves at 8 distinct wavevectors, on a superlattice that is at least 13 Å across.", "The LO–TO splitting is from Born charges and ε∞ found by perturbation theory with r²SCAN.", "The optical frequencies at Γ are without the shift of the longitudinal modes.", "The sums over the modes are given whether or not the crystal survives to each temperature, and leave out anharmonicity and thermal expansion.", "An instability between the calculated wavevectors could be missed, as could a weak one to a uniform strain.", "The Debye temperature is that of a Debye spectrum with the same mean frequency, and can lie far from the usual one, which rests on the sound waves.", "The dispersion's lines are in the reciprocal axes of the conventional cell, and run from Γ up to the wave that doubles the primitive cell. A point with * is interpolated, which is least sure for the lowest branches, and can make a real mode imaginary. At ζ = 0 the longitudinal modes have their shift for that direction.", "Wavevectors q are in the reciprocal axes of the conventional cell."], "structure": {"cell": {"a": 3.481, "c": 17.728}, "sites": [["Ag", "3a", 0, 0, 0], ["Si", "3a", 0, 0, 0.1365], ["P", "3a", 0, 0, 0.8626]], "relaxed_in": "r²SCAN", "starting_structure": "a guess, made by putting other elements into another crystal's structure, and relaxing or resizing it with learned potentials"}, "values": {"has_imaginary_modes": false, "highest_frequency_cm-1": 531, "optical_frequencies_at_gamma_cm-1": [85, 85, 277, 473, 473, 527], "highest_longitudinal_frequency_at_gamma_cm-1": 531, "frequencies_at_zone_boundary_cm-1": {"q = (1/2, 0, 1/2)": [21, 39, 99, 152, 271, 292, 446, 450, 487], "q = (0, 1/2, 1)": [22, 54, 124, 137, 269, 289, 448, 451, 487], "q = (0, 0, 3/2)": [41, 41, 56, 56, 151, 254, 476, 476, 527]}, "dispersion_cm-1": {"(ζ, 0, 0)": {"ζ = 0": [0, 0, 0, 85, 87, 277, 473, 481, 527], "ζ = 3/8*": [30, 42, 82, 150, 268, 282, 444, 446, 491], "ζ = 3/4": [43, 46, 118, 130, 215, 266, 454, 456, 497], "ζ = 9/8*": [46, 51, 85, 116, 138, 261, 468, 475, 511], "ζ = 3/2": [22, 54, 124, 137, 269, 289, 448, 451, 487]}, "(ζ, ζ, 0)": {"ζ = 0": [0, 0, 0, 85, 87, 277, 473, 481, 527], "ζ = 1/6*": [36, 40, 62, 175, 224, 273, 447, 463, 481], "ζ = 1/4": [32, 37, 90, 223, 249, 276, 445, 451, 463], "ζ = 1/3*": [27, 39, 109, 243, 256, 274, 436, 441, 465], "ζ = 1/2": [22, 54, 124, 137, 269, 289, 448, 451, 487]}, "(0, 0, ζ)": {"ζ = 0": [0, 0, 0, 85, 85, 278, 473, 473, 531], "ζ = 3/8*": [12, 12, 53, 82, 82, 275, 473, 473, 531], "ζ = 3/4*": [24, 24, 74, 74, 101, 268, 474, 474, 529], "ζ = 9/8*": [34, 34, 63, 63, 137, 259, 475, 475, 528], "ζ = 3/2": [41, 41, 56, 56, 151, 254, 476, 476, 527]}}, "density_of_states": {"bin_width_cm-1": 40, "percent_of_modes": [12, 12, 9, 7, 4, 4, 16, 2, 0, 0, 1, 25, 7, 0]}, "mean_frequency_cm-1": 249, "mean_frequency_by_element_cm-1": {"Ag": 76, "Si": 340, "P": 330}, "debye_temperature_of_the_mean_frequency_K": 477, "widest_gap_cm-1": 144, "branch_groups": [{"branches": 6, "range_cm-1": [0, 292], "kinetic_energy_percent": {"Ag": 50, "P": 26, "Si": 24}}, {"branches": 3, "range_cm-1": [436, 531], "kinetic_energy_percent": {"Si": 52, "P": 47}}], "zero_point_energy_meV_per_atom": 46.3, "vibrational_free_energy_meV_per_atom": {"50 K": 45, "100 K": 40, "200 K": 21, "298 K": -8, "600 K": -133, "1000 K": -358}, "vibrational_entropy_J_per_K_mol_atoms": {"50 K": 6.4, "100 K": 13.0, "200 K": 23.5, "298 K": 31.5, "600 K": 47.5, "1000 K": 59.9}, "isochoric_heat_capacity_J_per_K_mol_atoms": {"50 K": 7.4, "100 K": 12.0, "200 K": 18.4, "298 K": 21.3, "600 K": 23.9, "1000 K": 24.6}, "isochoric_specific_heat_at_298_K_J_per_g_K": 0.383, "mean_on_site_force_constant_N_per_m": {"Ag": 67, "Si": 223, "P": 233}, "rms_displacement_along_one_axis_at_298_K_Å": {"Ag": 0.189, "Si": 0.091, "P": 0.089}, "rms_displacement_along_one_axis_at_0_K_Å": {"Ag": 0.057, "Si": 0.049, "P": 0.047}, "rms_displacement_by_axis_at_298_K_Å": {"Ag": {"c": 0.093, "perpendicular to c": 0.222}, "Si": {"c": 0.091, "perpendicular to c": 0.091}, "P": {"c": 0.093, "perpendicular to c": 0.087}}}, "ground_state": {"method": "r²SCAN", "program": "dft", "energy_above_hull_meV_per_atom": 57, "magnetic_order": "none"}, "notes_on_the_results": {"notes": ["The zone's boundary is listed only where a wave doubles the cell. The softest mode there has 97% of its kinetic energy on Ag, and moves the atoms mostly perpendicular to c. Ag moves furthest.", "The remaining notes are on the crystal's structure and ground state.", "At its size, the gap in r²SCAN is typically 20 to 40% too narrow, by our tests, and can be under half the real one."]}, "run_times": {"this_property": ["r²SCAN single point, 22 runs: from 8 s (3 atoms, 512 k-points) to 22 s (6 atoms, 256 k-points) on 4 vCPUs (AMD EPYC), summing to 5.6 min.", "r²SCAN single point, 22 runs (12 atoms, 128 k-points): 8 to 16 s each on 16 vCPUs (AMD EPYC), summing to 4.4 min.", "r²SCAN DFPT permittivity and Born charges with their ground state (3 atoms, 392 k-points, 2,646-point k-mesh for the density and further k-points of its own for the field's response): 76 s on 4 vCPUs (AMD EPYC).", "phonopy, phonon spectrum and thermal properties from given force constants (3 atoms): 2 s on 4 vCPUs (AMD EPYC).", "phonopy, phonon density of states from given force constants (3 atoms): 2 s on 4 vCPUs (AMD EPYC).", "phonopy, phonon dispersion from given force constants (3 atoms): 2 s on 4 vCPUs (AMD EPYC).", "Together these used 98 vCPU-minutes."]}}